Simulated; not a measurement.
{"formula": "SrPt2Sb2", "space_group": "I4/mmm", "property": "Bader charges", "method": {"name": "r²SCAN, with Bader's analysis of the density", "program": "our DFT code", "known_error": "In our tests on over 100 crystals, our DFT code's and VASP's mean charges of an element differed by 0.01 e in the median, and by about 0.3 e at most, in perchlorates, where our DFT code's match a calculation with all the electrons."}, "notes": ["A Bader charge is not an oxidation state: in a salt it's usually smaller, and in an alloy it also counts how the atoms share the space.", "Our own script averages the atoms' charges, and gives any maximum of the density on a bond between two like atoms of a non-metal or metalloid to those atoms.", "Electrons between the atoms, as in an electride, count as an atom's unless the density has a maximum there.", "The values leave out spin–orbit coupling."], "caution": "The crystal's structure or ground state is in some doubt; see the notes after the results.", "structure": {"cell": {"a": 4.746, "c": 10.719}, "sites": [["Sr", "2a", 0, 0, 0], ["Pt", "4d", 0, 0.5, 0.25], ["Sb", "4e", 0, 0, 0.3625]], "relaxed_in": "r²SCAN", "starting_structure": "a guess, made by putting other elements into another crystal's structure, and relaxing or resizing it with learned potentials"}, "values": {"mean_charges_e": {"Sr": 1.46, "Pt": -0.95, "Sb": 0.21}, "mean_basin_volumes_Å3": {"Sr": 19.9, "Pt": 25.7, "Sb": 24.8}}, "ground_state": {"method": "r²SCAN", "program": "our DFT code", "energy_above_hull_meV_per_atom": 100, "magnetic_order": "none"}, "notes_on_the_results": {"notes": ["The remaining notes are on the crystal's structure and ground state.", "Another structure of this formula, one built by analogy with a form of SrPd₂Sb₂, in space group P4/nmm, lies 98 meV per atom below the crystal."]}, "run_times": {"this_property": ["Our DFT code, r²SCAN single point with Bader charges (5 atoms, 864 k-points): 27 s on 4 vCPUs (Intel Xeon)."]}}